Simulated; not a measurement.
{"series": "Thermal ALD on TiSi(210) from TiBr4", "what_changes": "the co-reactant", "about": "These values are gathered from the members' own records, and the series may have further members that aren't given here. A pair of members is compared in the methods that have both. The methods disagree on it if two put it in opposite orders, each by more than any stated margin, and it's otherwise too close to tell if one is within that margin. Signs are counted likewise. A percentage is null where the mean size is within the margin. Agreement between methods doesn't show that they're right.", "quantities": [{"quantity": "the width of the film's window of self-limited growth up to 400 °C, in K (25 for each temperature in it)", "methods_and_checks": ["Our own mean-field simulations of thermal ALD on one face of the film, every 25 °C from 50 to 650 °C, with rate constants from plane-wave DFT: rev-vdW-DF2's structures and vibrations, and each functional's single points. Doses are 10 Pa of the precursor for 2 s and 100 Pa of each co-reactant for 10 s. optB88-vdW is close kin to rev-vdW-DF2, and RPBE has no dispersion, which can give a molecule a false barrier to landing. The model has only the film's own surface and buries free carbon only where a quantity says so, so it can miss the decomposition that ends a real window. It assumes that by-products never return, so that an uphill cycle can run, that a dose of Si or B limits itself, and that just one layer of a compound film can react in a cycle, and mixes freely. It also assumes that H and a co-reactant's own species don't crowd the precursor's, though in DFT's layers they do. Many windows rest on that, so a note gives rev-vdW-DF2's value with shared crowding where it differs. Each cycle has its own list of steps, whose choice can change a carbon-bearing precursor's growth hundreds of times, and decide whether there is any. A full layer can jam, since a step's products need their whole size in it, which can give a false lack of growth. Growth can be very sensitive to those sizes: making one residue 7% smaller cut one cycle's a hundredfold, and giving fragments that differ only in H their own sizes, in place of one, moved some onsets by over 200 K, in several functionals alike. Growth counts as the film's where it's near its composition, the precursor doesn't go on depositing with its residues, and no one foreign solid stays favoured, with over one atom a nm² of its foreign elements on the face, through all the doses (in unlimited growth, the precursor's) of the last cycle, or of most of the last ones where they swing. One usually is after some dose, so a real film may be impure. Growth doesn't count as self-limited where a longer dose of the precursor, or of a co-reactant with Al or Zn, was found to raise the deposit steeply, to several layers. All four functionals put every checked deposition from a halide, a carbonyl or RuO4 too far uphill, by about half of its enthalpy's mean size, so a lack of growth, or etching, may be false even where they agree. This model missed our pass mark against published processes (70% of each outcome right, and temperatures within 50 K, better than guessing their median and 75% in order). So did an earlier version, whose cases guided its changes. It ran at its own doses, on flat faces, and is fitted to no case, but wasn't built blind to any. Growth counted, self-limited or not, at any temperature that the paper tried, unless one foreign solid stayed favoured. The figures are rev-vdW-DF2's. Its new cases are too few for a pass. Of 6 processes that grew the metal, it grew it in 3, but all of those are just old cases with one more dose. In 6 that grew an oxide or a nitride, it grew no metal, but nothing else either. For 7 precursors, its temperatures of decomposition were a mean 219 K from the published ones (42% of the absolute temperature; +162 K with its sign), or 120 K (23%; +40 K) if their carbon can become graphite, against 85 K for guessing their median. Many of the published ones are only upper bounds, and one is disputed. On the old cases, which are no test of the changes, it grew the metal in 19 of the 24 that did (RPBE in 4, and rev-vdW-DF2 in 2 if every adsorbate crowds every other), and wrongly in 3 of the 11 that didn't. It was off by 78 K (16%; +58 K) in 18 lowest reported temperatures of growth, against 47 K for guessing, and by 267 K (50%; +255 K) in 8 of decomposition, or 126 K (24%; +37 K) with graphite, against 86 K. Temperatures outside 50 to 650 °C count as those ends, and without graphite 9 of the 15 precursors didn't decompose below 650 °C. Most of the processes that grew the metal burn the ligands of Ru, Rh or Ir, and none confirms the model's growth from a chloride, or of a silicide or an aluminide. The model also missed our pass mark on published processes for Co, Cu, Ni, Pt, W and four nitrides, with no silicide or aluminide among them. They were listed beforehand, but the model was then changed after runs on closely related cycles, and a few weren't calculated. In rev-vdW-DF2 it grew the metal in 13 of 15 that did (7 if every adsorbate crowds every other, and 4 in RPBE), though two of those were only a Cu precursor's own decomposition. The count stayed at 13 until more of nitrogen's steps were added, which made it 14, but that came after these results had been seen, so the gain is no test. It grew the metal in just 2 of 12 more that had been set aside as poorer tests. It grew a conducting nitride in 2 of 10 that did, and only from 450 °C. Of 28 that gave an oxide, another nitride or nothing, it wrongly grew the conductor in 11 (4 with that crowding), and nothing in 14. With O₂ or O₃ as the only co-reactant, all 12 processes of Co, Cu, Ni and W really gave oxides, but it gave the metal in 7. It was off by a mean 122 K (23% of the absolute temperature; +89 K with its sign) in 11 lowest reported temperatures of growth, most of all on the nitrides, against 79 K for guessing their median. In 11 temperatures of decomposition, many only bounds and none on Cu or Ni, it was off by 264 K (51%; +264 K), or 135 K (26%; +84 K) with graphite, against 66 K. Those figures count as 650 °C the 2 that didn't grow below that, and the 7 that didn't decompose (1 with graphite)."], "members": [{"member": "Si2Cl6 and then H2", "note": "In rev-vdW-DF2 at 325 °C a dose converts or removes nearly all of the main solid in the one layer within reach, so with a deeper reach it might go on.", "rev-vdW-DF2": 0.0, "r²SCAN+rVV10": 0.0, "optB88-vdW": 0.0, "RPBE": 0.0}, {"member": "Si2H6", "rev-vdW-DF2": 0.0, "r²SCAN+rVV10": 0.0, "optB88-vdW": 0.0, "RPBE": 0.0}, {"member": "Si3H8", "rev-vdW-DF2": 0.0, "r²SCAN+rVV10": 0.0, "optB88-vdW": 0.0, "RPBE": 0.0}, {"member": "SiCl4 and then H2", "note": "In rev-vdW-DF2 at 375 °C a dose converts or removes nearly all of the main solid in the one layer within reach, so with a deeper reach it might go on.", "rev-vdW-DF2": 0.0, "r²SCAN+rVV10": 0.0, "optB88-vdW": 0.0, "RPBE": 0.0}, {"member": "SiH2Cl2", "rev-vdW-DF2": 0.0, "r²SCAN+rVV10": 0.0, "optB88-vdW": 0.0, "RPBE": 0.0}, {"member": "SiH2I2", "rev-vdW-DF2": 0.0, "r²SCAN+rVV10": 0.0, "optB88-vdW": 0.0, "RPBE": 0.0}, {"member": "SiH3CH3", "rev-vdW-DF2": 0.0, "r²SCAN+rVV10": 0.0, "optB88-vdW": 0.0, "RPBE": 0.0}, {"member": "SiH3Cl", "rev-vdW-DF2": 0.0, "r²SCAN+rVV10": 0.0, "optB88-vdW": 0.0, "RPBE": 0.0}, {"member": "SiH3N(CH3)2", "rev-vdW-DF2": 0.0, "r²SCAN+rVV10": 0.0, "optB88-vdW": 0.0, "RPBE": 0.0}, {"member": "SiH4", "rev-vdW-DF2": 0.0, "r²SCAN+rVV10": 0.0, "optB88-vdW": 0.0, "RPBE": 0.0}, {"member": "SiH4 and then H2", "rev-vdW-DF2": 0.0, "r²SCAN+rVV10": 0.0, "optB88-vdW": 0.0, "RPBE": 0.0}, {"member": "SiHCl3 and then H2", "rev-vdW-DF2": 0.0, "r²SCAN+rVV10": 0.0, "optB88-vdW": 0.0, "RPBE": 0.0}], "agreement": {"margin": 25.0, "all methods but RPBE": {"on_each_member's_sign": {"agree": 0, "disagree": 0, "too_close_to_tell": 12}, "on_each_pair's_order": {"agree": 0, "disagree": 0, "too_close_to_tell": 66}}, "all methods": {"on_each_member's_sign": {"agree": 0, "disagree": 0, "too_close_to_tell": 12}, "on_each_pair's_order": {"agree": 0, "disagree": 0, "too_close_to_tell": 66}}, "r²SCAN+rVV10 against rev-vdW-DF2": {"on_each_member's_sign": {"agree": 0, "disagree": 0, "too_close_to_tell": 12}, "on_each_pair's_order": {"agree": 0, "disagree": 0, "too_close_to_tell": 66}, "mean_difference": 0.0, "mean_absolute_difference_as_percent_of_the_mean_size": null, "mean_absolute_difference_in_changes_between_members_as_percent_of_their_mean_size": null}, "optB88-vdW against rev-vdW-DF2": {"on_each_member's_sign": {"agree": 0, "disagree": 0, "too_close_to_tell": 12}, "on_each_pair's_order": {"agree": 0, "disagree": 0, "too_close_to_tell": 66}, "mean_difference": 0.0, "mean_absolute_difference_as_percent_of_the_mean_size": null, "mean_absolute_difference_in_changes_between_members_as_percent_of_their_mean_size": null}, "RPBE against rev-vdW-DF2": {"on_each_member's_sign": {"agree": 0, "disagree": 0, "too_close_to_tell": 12}, "on_each_pair's_order": {"agree": 0, "disagree": 0, "too_close_to_tell": 66}, "mean_difference": 0.0, "mean_absolute_difference_as_percent_of_the_mean_size": null, "mean_absolute_difference_in_changes_between_members_as_percent_of_their_mean_size": null}}}]}